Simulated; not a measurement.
{"material": "amorphous Si₉₅Al₅ oxynitride with 23% N", "family": "silicate, aluminate and oxynitride glasses", "design": {"Al": 5, "Mg": 0, "Sr": 0, "La": 0, "Y": 0, "Sc": 0, "Ta": 0, "Ti": 0, "nitrogen": 23}, "nominal_atomic_percent": {"Si": 34.28, "Al": 1.8, "O": 49.22, "N": 14.7}, "method": "One small cell of this glass, which a learned potential quenched from the melt. r²SCAN in the DFT code relaxed the atoms without spin, in a cell whose volume the potential had set, and HSE06 was run on the result. A gap lies between a cell's highest filled and lowest empty levels at Γ, so tail and defect states count. The formation energy is from the elements' crystals and O₂ and N₂ molecules, with no correction. The quench is many orders of magnitude faster than any real melt's, and the glass has no hydrogen or pores, so a deposited film may be denser or lighter. This composition may crystallise, unmix or lose nitrogen when it is really melted.", "check_against_measurements": "None of these values has been checked against measurements.", "atoms_in_the_cell": {"Al": 1, "N": 11, "O": 39, "Si": 27}, "shows_crystalline_order": false, "formation_energy_ev_per_atom": -2.433, "r2scan_gap_ev": 4.069, "hse06_gap_ev": 5.03, "relaxation": {"converged": true, "steps": 9, "energy_change_ev": -0.104, "largest_force_left_ev_per_angstrom": 0.053}, "structure_from_the_learned_potential": {"cubic_cell_side_angstrom": 10.171, "positions_angstrom": {"Al": [[2.625, 8.589, 4.405]], "N": [[2.789, 5.618, 7.462], [0.387, 5.345, 6.969], [8.862, 9.428, 6.105], [4.113, 4.595, 3.169], [3.08, 7.268, 3.139], [10.044, 7.132, 0.934], [3.93, 9.654, 8.447], [6.746, 0.526, 1.246], [9.179, 4.377, 0.988], [4.65, 2.584, 5.197], [10.152, 0.933, 4.299]], "O": [[6.808, 4.421, 2.51], [2.141, 3.299, 6.338], [1.098, 8.59, 5.201], [8.795, 4.113, 8.432], [5.301, 6.556, 1.848], [5.113, 9.093, 2.269], [1.955, 1.293, 9.409], [5.306, 5.457, 6.43], [0.203, 9.674, 0.03], [7.019, 3.028, 9.856], [5.098, 4.546, 8.797], [3.824, 8.668, 5.696], [3.87, 0.563, 0.773], [2.512, 2.33, 3.951], [7.935, 4.999, 6.034], [4.75, 7.104, 8.335], [1.041, 1.447, 1.736], [8.916, 5.976, 3.043], [6.283, 6.223, 4.281], [6.055, 8.504, 9.922], [3.585, 7.947, 0.43], [2.416, 10.021, 3.376], [8.778, 8.151, 8.688], [7.661, 7.972, 1.732], [6.409, 2.689, 7.302], [8.989, 3.296, 3.519], [2.937, 0.835, 6.435], [5.565, 0.355, 6.383], [9.582, 2.008, 9.875], [1.995, 5.323, 4.684], [1.091, 7.537, 8.718], [4.88, 1.95, 2.617], [4.527, 2.096, 9.002], [7.397, 1.794, 5.007], [1.524, 5.184, 2.105], [9.505, 2.971, 6.078], [1.152, 5.151, 9.682], [7.17, 7.335, 6.683], [9.462, 8.577, 3.42]], "Si": [[6.691, 6.008, 5.838], [4.167, 2.963, 3.602], [5.175, 0.658, 1.723], [3.033, 2.202, 5.644], [4.455, 5.642, 7.788], [8.985, 2.196, 4.733], [8.322, 8.347, 7.139], [1.857, 4.893, 6.213], [4.161, 7.719, 1.934], [8.445, 4.47, 2.543], [9.922, 9.374, 4.817], [0.403, 5.452, 0.925], [9.173, 4.346, 6.882], [0.64, 1.07, 0.184], [9.07, 7.458, 2.344], [2.645, 5.616, 3.223], [6.673, 9.066, 1.138], [1.378, 1.058, 3.276], [5.642, 5.45, 2.98], [8.639, 3.345, 9.857], [4.551, 8.32, 9.325], [1.328, 5.979, 8.298], [10.113, 8.159, 9.706], [4.101, 9.85, 6.727], [6.063, 1.851, 5.946], [3.531, 0.882, 9.398], [5.802, 3.077, 8.769]]}}, "structure_relaxed_by_dft": {"cubic_cell_side_angstrom": 10.171, "positions_angstrom": {"Al": [[2.618, 8.589, 4.432]], "N": [[2.783, 5.617, 7.472], [0.382, 5.328, 6.961], [8.842, 9.384, 6.071], [4.105, 4.609, 3.177], [3.062, 7.273, 3.153], [10.037, 7.127, 0.92], [3.929, 9.646, 8.434], [6.807, 0.539, 1.337], [9.168, 4.363, 0.986], [4.65, 2.569, 5.186], [10.149, 0.93, 4.287]], "O": [[6.797, 4.43, 2.512], [2.156, 3.289, 6.356], [1.109, 8.613, 5.249], [8.802, 4.095, 8.425], [5.295, 6.562, 1.859], [5.124, 9.087, 2.272], [1.983, 1.303, 9.415], [5.277, 5.468, 6.431], [0.216, 9.674, 0.009], [7.022, 3.014, 9.834], [5.093, 4.538, 8.799], [3.857, 8.65, 5.689], [3.942, 0.546, 0.736], [2.506, 2.34, 3.956], [7.912, 5.0, 6.047], [4.752, 7.096, 8.385], [1.045, 1.434, 1.728], [8.915, 5.981, 3.034], [6.288, 6.225, 4.291], [6.038, 8.571, 9.963], [3.578, 7.942, 0.448], [2.411, 10.025, 3.397], [8.774, 8.161, 8.677], [7.666, 7.978, 1.734], [6.423, 2.722, 7.275], [8.971, 3.307, 3.517], [2.925, 0.807, 6.397], [5.555, 0.38, 6.406], [9.601, 2.006, 9.857], [1.982, 5.327, 4.688], [1.077, 7.528, 8.697], [4.836, 1.971, 2.588], [4.544, 2.082, 8.944], [7.396, 1.783, 4.994], [1.509, 5.189, 2.106], [9.491, 2.966, 6.06], [1.126, 5.135, 9.674], [7.138, 7.331, 6.721], [9.525, 8.573, 3.4]], "Si": [[6.672, 6.02, 5.856], [4.149, 2.965, 3.597], [5.22, 0.679, 1.723], [3.04, 2.191, 5.644], [4.448, 5.648, 7.804], [8.978, 2.189, 4.713], [8.337, 8.321, 7.127], [1.861, 4.881, 6.219], [4.154, 7.732, 1.958], [8.434, 4.48, 2.541], [9.929, 9.368, 4.82], [0.392, 5.449, 0.916], [9.158, 4.334, 6.873], [0.657, 1.068, 0.171], [9.073, 7.466, 2.339], [2.63, 5.627, 3.23], [6.668, 9.084, 1.196], [1.381, 1.06, 3.269], [5.64, 5.465, 2.991], [8.641, 3.331, 9.845], [4.551, 8.334, 9.353], [1.316, 5.971, 8.296], [10.116, 8.157, 9.69], [4.102, 9.839, 6.715], [6.072, 1.852, 5.943], [3.556, 0.881, 9.381], [5.808, 3.081, 8.743]]}}, "run_times": ["a learned potential's quench at 7 K/ps in LAMMPS, 4 melts to a run, 4 runs (399 to 402 atoms): 4,687 to 5,876 s each on 4 vCPUs (AMD EPYC).", "a learned potential's quench of 6 small cells in LAMMPS (80 atoms): 298 s on 4 vCPUs (AMD EPYC).", "r²SCAN relaxation, 6 runs (78 to 80 atoms): 17 to 50 s each on 16 vCPUs (AMD EPYC, Intel Xeon).", "r²SCAN single point, 6 runs (78 to 80 atoms): 5 to 13 s each on 16 vCPUs (AMD EPYC, Intel Xeon).", "HSE06 single point, 6 runs (78 to 80 atoms): 14 to 25 s each on 16 vCPUs (AMD EPYC, Intel Xeon)."]}